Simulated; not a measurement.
{"formula": "Li5BS4", "space_group": "Pmmn", "property": "band gap", "method": {"name": "HSE06, without phonons or spin–orbit coupling, but for the values that name the coupling", "program": "dft", "known_error": "In our tests on crystals other than halides to which it gave 4 to 6 eV, HSE06 missed 14 measured band gaps by 0.4 eV on average, nearly always too narrow, and 28 edges of absorption by as much, either way."}, "notes": ["HSE06's band edges were sought on its k-mesh, at points where the ground state's bands lie at or near their edges, and where its own levels pointed to a narrower gap. So a place that symmetry doesn't fix is usually taken from those bands, and is only rough.", "Coordinates of k are in the reciprocal axes of the conventional cell."], "values": {"band_gap_eV": 4.3, "gap_type": "indirect", "valence_top_at": "Γ", "conduction_bottom_at": "near k = (0, 0, 0.21)", "least_direct_gap_eV": 4.34, "least_direct_gap_at": "near k = (0, 0, 0.18)", "band_gap_with_spin_orbit_eV": 4.3}, "structure": {"origin_choice": 2, "cell": {"a": 7.413, "b": 7.66, "c": 5.679}, "sites": [["Li", "2a", 0.25, 0.25, 0.1717], ["Li", "8g", 0.0112, 0.5454, 0.2572], ["B", "2b", 0.25, 0.75, 0.7727], ["S", "4e", 0.25, -0.0379, 0.9687], ["S", "4f", -0.0275, 0.25, 0.4157]], "relaxed_in": "r²SCAN", "starting_structure": "a guess, made by putting other elements into a known structure and scaling its cell"}, "ground_state": {"method": "r²SCAN", "program": "dft", "energy_above_hull_meV_per_atom": 50, "band_gap_eV": 3.66, "magnetic_order": "none"}, "notes_on_the_results": {"notes": ["At their nearest, the two edges' k-points lie 0.23 Å⁻¹ apart.", "Spin–orbit coupling doesn't change the gap in r²SCAN on this structure, and so is taken not to change HSE06's."]}, "run_times": {"this_property": ["HSE06 single point with band energies (20 atoms, 16 k-points, bands at 2 k-points): 12 s on 16 vCPUs (Intel Xeon).", "r²SCAN+SOC single point with band energies (20 atoms, 36 k-points, with a search for the band edges over many further k-points): 13 s on 16 vCPUs (Intel Xeon).", "Together these used 6.7 vCPU-minutes.", "Of these, the runs added for a study of the band edges with spin–orbit coupling (methods run: r²SCAN+SOC) used 3.5 vCPU-minutes.", "A calculation may also rest on runs that weren't added for it."]}}